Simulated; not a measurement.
{"material": "Pm-3m NbRh₃(111) on R-3 ZnPdF₆(01-12)", "family": "metals on semiconductors and insulators", "design": {"substrate": "ZnPdF6", "film": "NbRh3", "fit": 1}, "method": "One abrupt interface between two stoichiometric slabs in vacuum, at 0 K, with the film strained to the substrate. Indices are on the axes of each space group's standard setting. Each crystal was relaxed beforehand in r²SCAN+rVV10 in VASP. The learned potential PET-MAD ranked its faces and endings, and with D3 chose the arrangement, and but for magnetic metals and some other magnets set the film's thinning and inner displacements and each slab's far face, which DFT holds as they are. r²SCAN+rVV10 in our DFT code (PAW, 480 eV, dipole correction) relaxed up to 6 Å on each side of the interface, and the same atoms of each slab alone, for up to three pairs of endings. The values are those of the pair with the highest work of separation less the cost of its two cuts, which is the potential's less what the bare slabs gain in DFT. Band edges are those of the unstrained bulk crystals in HSE06, plus any spin–orbit shift from r²SCAN in VASP, lined up by the atoms' potentials in each slab's middle, and followed to the interface along any field there.", "check_against_measurements": {"summary": "The barriers were compared with published measurements on 249 pairs, whatever face was measured and with a pair's two barriers related by its measured gap, and were 0.45 eV off for electrons and 0.53 for holes (root mean square), with the largest misses on wide gaps. Their differences between two substrates under one metal beat predicting none, though for electrons only narrowly without the gaps of over 5 eV, but those between two metals on one substrate didn't: they were 0.44 eV off against 0.38, though 70% of those measured at 0.2 eV or more had the right sign. The works were compared with those of 62 pairs, mostly from liquid drops on ceramics or glass and then raised by 28% (the median by which the solid metals' calculated surface energies exceed their liquids' measured surface tensions), and were 0.76 J/m² too high on average, most of all on nitrides, SiC and diamond, and their differences were worse than predicting none (1.04 against 0.54 J/m²). The dipole is unchecked. Where two metals' barriers were calculated to differ by 0.65 eV or more, the measured difference was typically a third of that, so a ranking of metals is the calculation's, and may not hold in real contacts. The 25 electron barriers that were calculated at 0.6 eV or less, with 1.5 eV or more for holes, were 0.5 eV too low on average. About a fifth of the library was added after this comparison: most of its magnets, ordered alloys and semimetals, every crystal of over 24 atoms, and those with Pr, Nd or a noble gas. Eleven electron barriers with those metals, seven of them Cr's, were then 0.77 eV off, or 0.43 without Cr on BN, which was 2.2 eV too low. Three more were stopped unfinished.", "properties": {"electron barrier": {"bar": "missed, with an error in a change of substrate of 0.63 eV, against a bar of 0.40 and 1.31 for predicting no change", "least_change_taken_as_resolved": "0.65 eV"}, "hole barrier": {"bar": "missed, with an error in a change of substrate of 0.80 eV, against a bar of 0.40 and 1.71 for predicting no change", "least_change_taken_as_resolved": "0.8 eV"}}, "failed": {"a barrier's change between two metals on one substrate": "an error of 0.44 eV, against a bar of 0.40 and 0.38 for predicting no change", "work of separation": "an error in a change of 1.04 J/m², against a bar of 0.45 and 0.54 for predicting no change"}}, "known_limit": "Against measurements of liquid metals on crystals with a gap, this method's works of separation did worse than predicting no change. They are those of ideal, clean faces, and can be many times the measured ones, above all on diamond, SiC and nitrides. Our DFT code often warns that a k-mesh, which is shifted off Γ, lacks the crystal's symmetry. For 107 bulk crystals with that warning, the HSE06 gaps were within 0.1 eV of VASP's. Its effect on the slabs is untested.", "warnings": ["Nothing tests how far the two crystals would react in time, or whether this interface could be grown. Other faces, endings or oxygen contents can give very different values."], "caution": "Some of these results are doubtful; see the notes after them.", "substrate": {"formula": "ZnPdF6", "space_group": "R-3", "lattice_lengths_A": [4.864, 4.864, 13.649], "face": "(01-12)", "cells_in_the_ending": 1, "outer_planes_before_relaxing": "F, F₂ at 1.2 Å, ZnPd at 1.7 Å, F₂ at 2.3 Å (the cut goes through a plane of F₂, and leaves it partly filled, with F)", "on_the_relaxed_bare_face": "each element's outermost atom lies at a depth of 0.0 Å for F, 1.7 Å for Pd and 1.9 Å for Zn", "hse06_gap_eV": 3.9, "r2scan_rvv10_gap_without_spin_orbit_coupling_eV": 2.19, "spin_orbit_coupling_included": true, "bare_ionisation_energy_eV": 11.01, "bare_electron_affinity_eV": 7.11}, "film": {"formula": "NbRh3", "space_group": "Pm-3m", "lattice_lengths_A": [3.86, 3.86, 3.86], "face": "(111)", "cells_in_the_ending": 1, "outer_planes_before_relaxing": "NbRh₃, NbRh₃ at 2.2 Å", "on_the_relaxed_bare_face": "each element's outermost atom lies at a depth of 0.0 Å for Rh and 0.1 Å for Nb", "note": "The lattice lengths are the unstrained crystal's, and the bare levels the strained film's.", "bare_work_function_eV": 5.02}, "fit": "2 cells of NbRh₃(111) on 2 of ZnPdF₆(01-12), with [10-1] along [01-1-1], in 52.0 Å² and 144 atoms; the film is strained by +2.9% and −2.1% in the plane and +0.0% along its normal", "values": {"electron_barrier_eV": 0.52, "hole_barrier_eV": 3.38, "work_of_separation_J_per_m2": 3.0, "shortest_distance_across_A": 1.87, "interface_dipole_eV": -2.61}, "standard_errors": {}, "definitions": {"electron_barrier_eV": "The substrate's conduction edge less the Fermi level.", "hole_barrier_eV": "The Fermi level less the substrate's valence edge.", "work_of_separation_J_per_m2": "The energy to part the interface into two relaxed slabs, with the film still strained.", "shortest_distance_across_A": "The shortest distance between an atom of the substrate and one of the film.", "interface_dipole_eV": "How far joining raises the film's levels against the substrate's, from where a common vacuum level puts them."}, "search": ["the learned potential PET-MAD, with D3's dispersion, relaxed 32 placings, and has a work of separation of 3.16 J/m² for this one", "ZnPdF₆ ends, before relaxing and in one cell of its face, in F, F₂ at 1.2 Å, ZnPd at 1.7 Å, F₂ at 2.3 Å (the cut goes through a plane of F₂, and leaves it partly filled, with F)", "NbRh₃ ends, before relaxing and in one cell of its face, in NbRh₃, NbRh₃ at 2.2 Å"], "other_endings": [], "bonding": "shortest distance across 1.87 Å (Nb–F, the film's atom first); contacts within 1.17 times their covalent radii and 0.7 Å of both atoms' shortest: Nb–F 3.8 per nm² at 1.87 Å, Rh–F 11.5 per nm² at 2.04–2.27 Å", "structure": {"cell_A": [[0.0, 5.347, 0.0], [-9.729, 0.0, 0.0], [0.0, 0.0, 48.0]], "symbols": "F F F Zn Pd F F F F F F Zn Pd F F F F F F Zn Pd F F F F F F Zn Pd F F F F F F Zn Pd F F F F F F Zn Pd F F F F F F Zn Pd F F F F F F Zn Pd F F F F F F Zn Pd F F F F F F Zn Pd F F F F F F Zn Pd F F F F F F Zn Pd F F F Nb Rh Rh Rh Nb Rh Rh Rh Nb Rh Rh Rh Nb Rh Rh Rh Nb Rh Rh Rh Nb Rh Rh Rh Nb Rh Rh Rh Nb Rh Rh Rh Nb Rh Rh Rh Nb Rh Rh Rh Nb Rh Rh Rh Nb Rh Rh Rh", "substrate_atoms": 96, "positions_from_the_learned_potential_A": [[-4.17, 2.52, 6.98], [-1.56, 3.33, 8.13], [-0.88, 0.67, 8.12], [-2.36, 4.96, 8.88], [-4.88, 2.31, 8.68], [-4.03, 3.96, 9.22], [-3.33, 1.28, 9.21], [-0.75, 2.07, 10.5], [-1.61, 4.76, 10.67], [-3.97, 0.15, 11.78], [-3.23, 2.87, 11.81], [-4.88, 1.85, 12.35], [-2.43, 4.52, 12.39], [-1.64, 0.83, 12.94], [-0.87, 3.56, 12.95], [-3.2, 4.28, 14.13], [-4.1, 1.62, 14.22], [-1.56, 2.34, 15.39], [-0.8, 5.07, 15.41], [-2.43, 4.05, 15.97], [-4.86, 1.38, 15.97], [-4.07, 3.04, 16.52], [-3.3, 0.42, 16.54], [-0.77, 1.15, 17.71], [-1.66, 3.83, 17.8], [-4.0, 4.55, 18.98], [-3.23, 1.94, 18.99], [-4.86, 0.92, 19.55], [-2.43, 3.59, 19.55], [-1.64, 5.25, 20.11], [-0.87, 2.63, 20.12], [-3.2, 3.36, 21.3], [-4.1, 0.7, 21.39], [-1.56, 1.42, 22.56], [-0.8, 4.15, 22.58], [-2.42, 3.13, 23.09], [-4.86, 0.44, 23.12], [-4.09, 2.15, 23.62], [-3.31, 4.79, 23.72], [-0.73, 0.46, 24.95], [-1.73, 3.21, 25.25], [-4.64, 5.15, 27.98], [-3.6, 1.13, 25.81], [-5.4, 0.83, 26.52], [-3.11, 2.82, 26.61], [-2.16, 4.19, 27.73], [-2.05, 1.26, 28.22], [-4.59, 2.44, 27.9], [-9.03, 2.52, 6.98], [-6.42, 3.33, 8.13], [-5.75, 0.67, 8.12], [-7.23, 4.96, 8.88], [-0.01, 2.31, 8.68], [-8.9, 3.96, 9.22], [-8.2, 1.28, 9.21], [-5.62, 2.07, 10.5], [-6.48, 4.76, 10.67], [-8.84, 0.15, 11.78], [-8.1, 2.87, 11.81], [-0.01, 1.85, 12.35], [-7.29, 4.52, 12.39], [-6.5, 0.83, 12.94], [-5.73, 3.56, 12.95], [-8.06, 4.28, 14.13], [-8.96, 1.62, 14.22], [-6.43, 2.34, 15.39], [-5.66, 5.07, 15.41], [-7.3, 4.05, 15.97], [0.0, 1.38, 15.97], [-8.93, 3.04, 16.52], [-8.17, 0.42, 16.54], [-5.63, 1.15, 17.71], [-6.53, 3.83, 17.8], [-8.86, 4.55, 18.98], [-8.09, 1.94, 18.99], [0.0, 0.92, 19.55], [-7.3, 3.59, 19.55], [-6.5, 5.25, 20.11], [-5.73, 2.63, 20.12], [-8.06, 3.36, 21.3], [-8.96, 0.7, 21.39], [-6.43, 1.42, 22.56], [-5.66, 4.15, 22.58], [-7.28, 3.14, 23.07], [-9.71, 0.48, 23.12], [-8.85, 2.11, 23.7], [-8.09, 4.89, 23.61], [-5.69, 5.24, 24.84], [-6.44, 2.3, 25.54], [-8.79, 3.78, 25.65], [-9.43, 5.3, 27.95], [-0.65, 4.56, 26.43], [-8.04, 2.35, 26.7], [-6.92, 3.94, 28.21], [-6.98, 1.1, 27.85], [-9.59, 2.64, 27.91], [-3.87, 3.94, 40.92], [-6.31, 5.29, 41.01], [-3.91, 1.26, 41.02], [-6.3, 2.59, 41.02], [-5.48, 1.27, 38.93], [-3.04, 5.28, 38.82], [-5.47, 3.94, 38.82], [-3.04, 2.6, 38.82], [-2.2, 1.27, 36.6], [-4.63, 2.6, 36.6], [-2.2, 3.94, 36.6], [-4.63, 5.28, 36.6], [-3.8, 3.94, 34.46], [-6.22, 5.27, 34.4], [-3.79, 1.27, 34.39], [-6.23, 2.6, 34.4], [-5.39, 1.26, 32.08], [-2.96, 5.27, 32.2], [-5.38, 3.94, 32.19], [-2.95, 2.62, 32.19], [-2.14, 1.27, 30.09], [-4.55, 2.6, 30.01], [-7.0, 1.26, 30.0], [-4.53, 5.25, 30.02], [-8.73, 1.26, 40.92], [-1.44, 2.62, 41.01], [-8.78, 3.94, 41.02], [-1.44, 5.26, 41.02], [-0.61, 3.94, 38.93], [-7.9, 2.61, 38.82], [-0.61, 1.27, 38.82], [-7.9, 5.27, 38.82], [-7.06, 3.94, 36.6], [-9.49, 5.28, 36.6], [-7.06, 1.27, 36.6], [-9.49, 2.6, 36.6], [-8.66, 1.27, 34.46], [-1.36, 2.6, 34.4], [-8.66, 3.94, 34.39], [-1.36, 5.28, 34.4], [-0.52, 3.94, 32.07], [-7.82, 2.59, 32.19], [-0.51, 1.26, 32.19], [-7.83, 5.28, 32.2], [-7.01, 3.93, 30.08], [-9.4, 5.29, 30.0], [-2.13, 3.95, 29.98], [-9.41, 2.6, 30.0]], "relaxed_positions_A": [[-4.17, 2.52, 6.98], [-1.56, 3.33, 8.13], [-0.88, 0.67, 8.12], [-2.36, 4.96, 8.88], [-4.88, 2.31, 8.68], [-4.03, 3.96, 9.22], [-3.33, 1.28, 9.21], [-0.75, 2.07, 10.5], [-1.61, 4.76, 10.67], [-3.97, 0.15, 11.78], [-3.23, 2.87, 11.81], [-4.88, 1.85, 12.35], [-2.43, 4.52, 12.39], [-1.64, 0.83, 12.94], [-0.87, 3.56, 12.95], [-3.2, 4.28, 14.13], [-4.1, 1.62, 14.22], [-1.56, 2.34, 15.39], [-0.8, 5.07, 15.41], [-2.43, 4.05, 15.97], [-4.86, 1.38, 15.97], [-4.07, 3.04, 16.52], [-3.3, 0.42, 16.54], [-0.77, 1.15, 17.71], [-1.66, 3.83, 17.8], [-4.0, 4.55, 18.98], [-3.23, 1.94, 18.99], [-4.86, 0.92, 19.55], [-2.43, 3.59, 19.55], [-1.64, 5.25, 20.11], [-0.87, 2.63, 20.12], [-3.2, 3.36, 21.3], [-4.1, 0.7, 21.39], [-1.56, 1.42, 22.56], [-0.8, 4.15, 22.58], [-2.41, 3.13, 23.14], [-4.87, 0.44, 23.13], [-4.11, 2.17, 23.57], [-3.3, 4.83, 23.69], [-0.76, 0.48, 24.93], [-1.76, 3.24, 25.15], [-4.59, 5.23, 27.94], [-3.66, 1.19, 25.73], [-5.42, 0.9, 26.5], [-3.12, 2.87, 26.54], [-2.15, 4.22, 27.69], [-2.0, 1.29, 28.07], [-4.59, 2.51, 27.84], [-9.03, 2.52, 6.98], [-6.42, 3.33, 8.13], [-5.75, 0.67, 8.12], [-7.23, 4.96, 8.88], [-0.01, 2.31, 8.68], [-8.9, 3.96, 9.22], [-8.2, 1.28, 9.21], [-5.62, 2.07, 10.5], [-6.48, 4.76, 10.67], [-8.84, 0.15, 11.78], [-8.1, 2.87, 11.81], [-0.01, 1.85, 12.35], [-7.29, 4.52, 12.39], [-6.5, 0.83, 12.94], [-5.73, 3.56, 12.95], [-8.06, 4.28, 14.13], [-8.96, 1.62, 14.22], [-6.43, 2.34, 15.39], [-5.66, 5.07, 15.41], [-7.3, 4.05, 15.97], [0.0, 1.38, 15.97], [-8.93, 3.04, 16.52], [-8.17, 0.42, 16.54], [-5.63, 1.15, 17.71], [-6.53, 3.83, 17.8], [-8.86, 4.55, 18.98], [-8.09, 1.94, 18.99], [0.0, 0.92, 19.55], [-7.3, 3.59, 19.55], [-6.5, 5.25, 20.11], [-5.73, 2.63, 20.12], [-8.06, 3.36, 21.3], [-8.96, 0.7, 21.39], [-6.43, 1.42, 22.56], [-5.66, 4.15, 22.58], [-7.25, 3.13, 23.16], [-9.71, 0.48, 23.13], [-8.89, 2.14, 23.65], [-8.08, 4.91, 23.58], [-5.69, 5.25, 24.85], [-6.54, 2.33, 25.32], [-8.91, 3.77, 25.55], [-9.37, 5.36, 27.91], [-0.65, 4.61, 26.45], [-8.06, 2.4, 26.59], [-6.88, 4.02, 28.06], [-6.96, 1.2, 27.77], [-9.56, 2.72, 27.87], [-3.85, 3.97, 40.87], [-6.28, 5.32, 40.96], [-3.89, 1.3, 40.97], [-6.28, 2.62, 40.96], [-5.45, 1.3, 38.87], [-3.01, 5.31, 38.77], [-5.45, 3.97, 38.76], [-3.01, 2.63, 38.77], [-2.17, 1.3, 36.55], [-4.61, 2.64, 36.55], [-2.17, 3.97, 36.55], [-4.61, 5.31, 36.55], [-3.77, 3.97, 34.36], [-6.2, 5.31, 34.35], [-3.76, 1.3, 34.35], [-6.2, 2.63, 34.35], [-5.36, 1.3, 32.04], [-2.92, 5.32, 32.13], [-5.37, 3.97, 32.13], [-2.92, 2.63, 32.13], [-2.08, 1.3, 29.94], [-4.51, 2.64, 29.97], [-6.97, 1.3, 29.97], [-4.51, 5.29, 29.98], [-8.71, 1.3, 40.87], [-1.42, 2.65, 40.96], [-8.76, 3.97, 40.97], [-1.42, 5.3, 40.96], [-0.59, 3.97, 38.87], [-7.88, 2.64, 38.77], [-0.58, 1.3, 38.76], [-7.88, 5.3, 38.77], [-7.04, 3.97, 36.55], [-9.47, 5.31, 36.55], [-7.04, 1.3, 36.55], [-9.47, 2.64, 36.55], [-8.63, 1.3, 34.36], [-1.34, 2.64, 34.35], [-8.63, 3.97, 34.35], [-1.34, 5.31, 34.35], [-0.49, 3.97, 32.03], [-7.79, 2.64, 32.13], [-0.51, 1.3, 32.13], [-7.79, 5.3, 32.13], [-6.95, 3.98, 29.93], [-9.37, 5.33, 29.97], [-2.1, 3.99, 29.95], [-9.38, 2.63, 29.96]], "largest_force_eV_per_A": 0.104}, "notes_on_the_results": {"warnings": ["ZnPdF₆'s bare levels, and so the dipole, are those of its partly filled plane, and may be far from a real surface's. So may the line-up, where the crystals hardly bond.", "The joined cell has rearranged, moving an atom of F in ZnPdF₆ by 2.5 Å, and another search could end elsewhere.", "The crystals have begun to react or mix, and the values include that. These atoms have lost at least half of their shortest bonds to their own crystal, and are bonded to the other: 2 F of ZnPdF₆ (from Pd to Rh) and 2 F of ZnPdF₆ (from Zn to Nb)."]}, "run_times": ["structure search with the learned potential PET-MAD and D3 (144 atoms): 466 s on 16 vCPUs (AMD EPYC).", "r²SCAN+rVV10 potentials and edges of a bulk crystal in our DFT code (8 atoms): 8 s on 16 vCPUs (AMD EPYC).", "HSE06 band edges of a bulk crystal in our DFT code (8 atoms): 15 s on 16 vCPUs (AMD EPYC).", "r²SCAN+rVV10 relaxation of a slab in our DFT code, 3 runs (48 to 144 atoms): 67 to 1,769 s each on 16 vCPUs (AMD EPYC, Intel Xeon).", "r²SCAN+rVV10 single point of a slab in our DFT code (144 atoms): 238 s on 60 vCPUs (AMD EPYC).", "r²SCAN+rVV10 single point of a slab in our DFT code, 2 runs (48 to 96 atoms): 50 to 118 s each on 16 vCPUs (AMD EPYC)."]}